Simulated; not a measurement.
{"material": "P4₁32 Ta₃Al₂C(110) on F-43m ZnSe(110)", "family": "metals on semiconductors and insulators", "design": {"substrate": "ZnSe", "film": "Ta3Al2C", "fit": 1}, "method": "One abrupt interface between two stoichiometric slabs in vacuum, at 0 K, with the film strained to the substrate. Indices are on the axes of each space group's standard setting. Each crystal was relaxed beforehand in r²SCAN+rVV10 in VASP. The learned potential PET-MAD ranked its faces and endings, and with D3 chose the arrangement, and but for magnetic metals and some other magnets set the film's thinning and inner displacements and each slab's far face, which DFT holds as they are. r²SCAN+rVV10 in our DFT code (PAW, 480 eV, dipole correction) relaxed up to 6 Å on each side of the interface, and the same atoms of each slab alone, for up to three pairs of endings. The values are those of the pair with the highest work of separation less the cost of its two cuts, which is the potential's less what the bare slabs gain in DFT. Band edges are those of the unstrained bulk crystals in HSE06, plus any spin–orbit shift from r²SCAN in VASP, lined up by the atoms' potentials in each slab's middle, and followed to the interface along any field there.", "check_against_measurements": {"summary": "The barriers were compared with published measurements on 249 pairs, whatever face was measured and with a pair's two barriers related by its measured gap, and were 0.45 eV off for electrons and 0.53 for holes (root mean square), with the largest misses on wide gaps. Their differences between two substrates under one metal beat predicting none, though for electrons only narrowly without the gaps of over 5 eV, but those between two metals on one substrate didn't: they were 0.44 eV off against 0.38, though 70% of those measured at 0.2 eV or more had the right sign. The works were compared with those of 62 pairs, mostly from liquid drops on ceramics or glass and then raised by 28% (the median by which the solid metals' calculated surface energies exceed their liquids' measured surface tensions), and were 0.76 J/m² too high on average, most of all on nitrides, SiC and diamond, and their differences were worse than predicting none (1.04 against 0.54 J/m²). The dipole is unchecked. Where two metals' barriers were calculated to differ by 0.65 eV or more, the measured difference was typically a third of that, so a ranking of metals is the calculation's, and may not hold in real contacts. The 25 electron barriers that were calculated at 0.6 eV or less, with 1.5 eV or more for holes, were 0.5 eV too low on average. About a fifth of the library was added after this comparison: most of its magnets, ordered alloys and semimetals, every crystal of over 24 atoms, and those with Pr, Nd or a noble gas. Eleven electron barriers with those metals, seven of them Cr's, were then 0.77 eV off, or 0.43 without Cr on BN, which was 2.2 eV too low. Three more were stopped unfinished.", "properties": {"electron barrier": {"bar": "missed, with an error in a change of substrate of 0.63 eV, against a bar of 0.40 and 1.31 for predicting no change", "least_change_taken_as_resolved": "0.65 eV"}, "hole barrier": {"bar": "missed, with an error in a change of substrate of 0.80 eV, against a bar of 0.40 and 1.71 for predicting no change", "least_change_taken_as_resolved": "0.8 eV"}}, "failed": {"a barrier's change between two metals on one substrate": "an error of 0.44 eV, against a bar of 0.40 and 0.38 for predicting no change", "work of separation": "an error in a change of 1.04 J/m², against a bar of 0.45 and 0.54 for predicting no change"}}, "known_limit": "Against measurements of liquid metals on crystals with a gap, this method's works of separation did worse than predicting no change. They are those of ideal, clean faces, and can be many times the measured ones, above all on diamond, SiC and nitrides. Our DFT code often warns that a k-mesh, which is shifted off Γ, lacks the crystal's symmetry. For 107 bulk crystals with that warning, the HSE06 gaps were within 0.1 eV of VASP's. Its effect on the slabs is untested.", "warnings": ["Nothing tests how far the two crystals would react in time, or whether this interface could be grown. Other faces, endings or oxygen contents can give very different values."], "caution": "Some of these results are doubtful; see the notes after them.", "substrate": {"formula": "ZnSe", "space_group": "F-43m", "lattice_lengths_A": [5.645, 5.645, 5.645], "face": "(110)", "cells_in_the_ending": 1, "outer_planes_before_relaxing": "ZnSe, ZnSe at 2.0 Å", "on_the_relaxed_bare_face": "each element's outermost atom lies at a depth of 0.0 Å for Se and 0.6 Å for Zn", "hse06_gap_eV": 2.34, "r2scan_rvv10_gap_without_spin_orbit_coupling_eV": 1.87, "spin_orbit_coupling_included": true, "bare_ionisation_energy_eV": 6.18, "bare_electron_affinity_eV": 3.84}, "film": {"formula": "Ta3Al2C", "space_group": "P4_132", "lattice_lengths_A": [7.043, 7.043, 7.043], "face": "(110)", "cells_in_the_ending": 1, "outer_planes_before_relaxing": "Ta₂Al₂, Ta₂Al₂ at 1.0 Å, Al₂C at 1.8 Å, Ta₂ at 2.2 Å", "on_the_relaxed_bare_face": "each element's outermost atom lies at a depth of 0.0 Å for Al, 0.3 Å for Ta and 1.8 Å for C", "note": "The lattice lengths are the unstrained crystal's, and the bare levels the strained film's.", "bare_work_function_eV": 4.11}, "fit": "1 cell of Ta₃Al₂C(110) on 3 of ZnSe(110), with [001] along [1-1-2], in 67.6 Å² and 132 atoms; the film is strained by −1.8% and −1.8% in the plane and +1.2% along its normal", "values": {"electron_barrier_eV": 0.57, "hole_barrier_eV": 1.77, "work_of_separation_J_per_m2": 1.67, "shortest_distance_across_A": 2.5, "interface_dipole_eV": -0.3}, "standard_errors": {"work_of_separation_J_per_m2": 0.09, "electron_barrier_eV": 0.01, "hole_barrier_eV": 0.01, "interface_dipole_eV": 0.07, "shortest_distance_across_A": 0.15}, "definitions": {"electron_barrier_eV": "The substrate's conduction edge less the Fermi level.", "hole_barrier_eV": "The Fermi level less the substrate's valence edge.", "work_of_separation_J_per_m2": "The energy to part the interface into two relaxed slabs, with the film still strained.", "shortest_distance_across_A": "The shortest distance between an atom of the substrate and one of the film.", "interface_dipole_eV": "How far joining raises the film's levels against the substrate's, from where a common vacuum level puts them.", "standard_errors": "Rough allowances for tied endings, a field in a slab, charge in r²SCAN's bands or a semimetal's gap on the k-mesh. They aren't statistical, and leave out the method's own error."}, "search": ["the learned potential PET-MAD, with D3's dispersion, relaxed 48 placings of 3 pairs of endings, and has a work of separation of 1.78 J/m² for this one", "ZnSe ends, before relaxing and in one cell of its face, in ZnSe, ZnSe at 2.0 Å", "Ta₃Al₂C ends, before relaxing and in one cell of its face, in Ta₂Al₂, Ta₂Al₂ at 1.0 Å, Al₂C at 1.8 Å, Ta₂ at 2.2 Å", "Ta₃Al₂C is chiral, and the search may have laid it in either hand"], "other_endings": ["in the same DFT with Ta₃Al₂C ending in Ta₂Al₂, Al₂C at 0.8 Å, Ta₂ at 1.2 Å, Ta at 1.6 Å, which ranks 0.03 J/m² behind: electron barrier 0.59 eV, hole barrier 1.75 eV, dipole −0.16 eV and work of separation 1.49 J/m², with a bare work function of 4.27 eV for Ta₃Al₂C and C–Zn nearest across (its joined cell's furthest atom, of Zn, moved 1.62 Å; less sure, for a rearranged joined cell and the start of a reaction or of mixing)", "in the same DFT with Ta₃Al₂C ending in Al₂C, Ta₂ at 0.4 Å, Ta at 0.8 Å, Ta₂C₂ at 1.2 Å, which ranks 0.34 J/m² behind: electron barrier 0.72 eV, hole barrier 1.62 eV, dipole −0.28 eV and work of separation 1.34 J/m², with a bare work function of 4.27 eV for Ta₃Al₂C and C–Zn nearest across (its joined cell's furthest atom, of Zn, moved 1.42 Å; less sure, for a rearranged joined cell)", "another pair of endings ties with the first, in this ranking or in the potential's alone, so its values could have come first"], "bonding": "shortest distance across 2.50 Å (Ta–Se, the film's atom first); contacts within 1.17 times their covalent radii and 0.7 Å of both atoms' shortest: Ta–Se 5.9 per nm² at 2.50–2.89 Å, Al–Zn 7.4 per nm² at 2.54–2.63 Å, Al–Se 3.0 per nm² at 2.54–2.67 Å, Ta–Zn 8.9 per nm² at 2.75–3.03 Å", "structure": {"cell_A": [[3.991, 5.645, 0.0], [-7.983, 5.645, 0.0], [0.0, 0.0, 48.0]], "symbols": "Zn Se Zn Se Zn Se Zn Se Zn Se Zn Se Zn Se Zn Se Zn Se Zn Se Zn Se Zn Se Zn Se Zn Se Zn Se Zn Se Zn Se Zn Se Zn Se Zn Se Zn Se Zn Se Zn Se Zn Se Zn Se Zn Se Zn Se Zn Se Zn Se Zn Se Al Al C Ta Ta Ta Ta Ta C C Ta Ta Ta Al Al C Al Al Ta Ta Ta Ta Al Al Al Al C Ta Ta Ta Ta Ta C C Ta Ta Ta Al Al C Al Al Ta Ta Ta Ta Al Al Al Al C Ta Ta Ta Ta Ta C C Ta Ta Ta Al Al C Al Al Ta Ta Ta Ta Al Al", "substrate_atoms": 60, "positions_from_the_learned_potential_A": [[-2.0, 8.88, 7.66], [-3.99, 4.36, 7.02], [-3.99, 5.63, 9.09], [-2.0, 7.05, 9.19], [-1.99, 8.48, 11.19], [-3.99, 9.9, 11.15], [-3.99, 5.64, 13.16], [-2.0, 7.06, 13.16], [-2.0, 8.47, 15.16], [-3.99, 9.88, 15.16], [-3.99, 5.64, 17.15], [-2.0, 7.06, 17.15], [-2.0, 8.47, 19.15], [-3.99, 9.88, 19.15], [-4.01, 5.59, 21.18], [-1.98, 6.94, 21.06], [-1.98, 8.53, 22.81], [-3.99, 9.87, 22.93], [-4.23, 5.34, 25.46], [-2.59, 7.23, 24.82], [1.99, 3.24, 7.66], [-3.99, 10.0, 7.02], [-3.99, 11.28, 9.09], [-5.99, 7.05, 9.19], [2.0, 2.83, 11.19], [0.0, 4.25, 11.15], [0.0, 0.0, 13.16], [-5.99, 7.06, 13.16], [2.0, 2.82, 15.16], [0.0, 4.23, 15.16], [0.0, 0.0, 17.15], [-5.99, 7.06, 17.15], [2.0, 2.82, 19.15], [0.0, 4.23, 19.15], [-0.03, 0.1, 21.03], [-5.98, 7.06, 21.19], [1.93, 2.9, 23.1], [-0.04, 4.27, 23.38], [-7.48, 5.3, 24.98], [-6.06, 7.22, 25.33], [-2.0, 3.24, 7.66], [-0.0, 4.36, 7.02], [0.0, 5.63, 9.09], [2.0, 7.05, 9.19], [-1.99, 2.83, 11.19], [-3.99, 4.25, 11.15], [0.0, 5.64, 13.16], [-2.0, 1.41, 13.16], [-2.0, 2.82, 15.16], [-3.99, 4.23, 15.16], [0.0, 5.64, 17.15], [2.0, 7.06, 17.15], [-2.0, 2.82, 19.15], [-3.99, 4.23, 19.15], [0.03, 5.56, 21.22], [1.95, 7.08, 21.13], [-1.97, 2.86, 23.09], [-4.02, 4.2, 23.24], [0.37, 4.8, 25.94], [2.16, 6.74, 24.82], [-3.48, 7.56, 40.97], [2.78, 6.35, 40.96], [-2.35, 4.13, 40.98], [-4.31, 4.91, 40.5], [-0.39, 3.36, 40.5], [-6.35, 6.96, 40.2], [-1.73, 5.76, 39.77], [-2.97, 2.51, 39.77], [-6.33, 4.8, 39.9], [1.63, 3.47, 39.91], [-4.34, 9.78, 39.35], [1.0, 5.31, 38.92], [-1.72, 8.6, 38.92], [-0.69, 1.29, 38.54], [-4.01, 6.98, 38.54], [-0.36, 6.96, 38.59], [-1.13, 3.73, 37.82], [-3.57, 4.54, 37.81], [1.64, 2.76, 37.69], [-6.33, 5.51, 37.69], [0.99, 7.44, 36.87], [-1.7, 6.47, 36.87], [2.86, 5.14, 36.74], [-3.57, 8.77, 36.74], [0.42, 4.75, 36.01], [-1.13, 9.16, 36.01], [-6.34, 6.96, 36.05], [-0.36, 2.06, 35.65], [-4.34, 6.21, 35.64], [-2.35, 4.13, 35.24], [-5.7, 8.62, 34.78], [-6.98, 5.29, 34.78], [-2.34, 2.02, 34.77], [-2.35, 6.25, 34.78], [-0.35, 6.96, 34.31], [-2.98, 8.14, 33.9], [2.27, 5.77, 33.91], [-4.69, 4.13, 33.52], [-0.01, 4.14, 33.53], [-4.35, 9.78, 33.5], [-5.12, 6.57, 32.81], [0.42, 1.7, 32.81], [-2.35, 5.58, 32.66], [-2.34, 2.69, 32.66], [-2.98, 10.26, 31.85], [2.27, 3.66, 31.86], [-1.13, 7.98, 31.71], [0.42, 5.93, 31.71], [-3.57, 7.57, 30.99], [2.86, 6.34, 30.99], [-2.35, 4.13, 31.02], [-4.35, 4.88, 30.62], [-0.35, 3.39, 30.61], [-6.34, 6.96, 30.23], [-1.71, 5.8, 29.77], [-2.99, 2.46, 29.76], [-6.35, 4.87, 29.72], [1.66, 3.44, 29.76], [-4.34, 9.77, 29.32], [1.01, 5.32, 28.83], [-1.73, 8.61, 28.9], [-0.66, 1.3, 28.5], [-4.01, 6.99, 28.5], [-0.36, 6.98, 28.51], [-1.14, 3.74, 27.79], [-3.6, 4.51, 27.79], [1.59, 2.73, 27.7], [-6.28, 5.54, 27.62], [0.93, 7.49, 26.9], [-1.62, 6.39, 26.94], [2.83, 5.08, 26.82], [-3.36, 8.8, 26.67]], "relaxed_positions_A": [[-2.0, 8.88, 7.66], [-3.99, 4.36, 7.02], [-3.99, 5.63, 9.09], [-2.0, 7.05, 9.19], [-1.99, 8.48, 11.19], [-3.99, 9.9, 11.15], [-3.99, 5.64, 13.16], [-2.0, 7.06, 13.16], [-2.0, 8.47, 15.16], [-3.99, 9.88, 15.16], [-3.99, 5.64, 17.15], [-2.0, 7.06, 17.15], [-2.0, 8.47, 19.15], [-3.99, 9.88, 19.15], [-4.02, 5.59, 21.2], [-1.98, 6.94, 21.04], [-1.99, 8.5, 22.83], [-3.98, 9.87, 22.93], [-4.37, 5.34, 25.46], [-2.66, 7.21, 24.82], [1.99, 3.24, 7.66], [-3.99, 10.0, 7.02], [-3.99, 11.28, 9.09], [-5.99, 7.05, 9.19], [2.0, 2.83, 11.19], [0.0, 4.25, 11.15], [0.0, 0.0, 13.16], [-5.99, 7.06, 13.16], [2.0, 2.82, 15.16], [0.0, 4.23, 15.16], [0.0, 0.0, 17.15], [-5.99, 7.06, 17.15], [2.0, 2.82, 19.15], [0.0, 4.23, 19.15], [-0.03, 0.11, 21.06], [-5.97, 7.07, 21.17], [1.93, 2.89, 23.1], [-0.03, 4.28, 23.36], [-7.35, 5.19, 25.03], [-6.18, 7.32, 25.33], [-2.0, 3.24, 7.66], [-0.0, 4.36, 7.02], [0.0, 5.63, 9.09], [2.0, 7.05, 9.19], [-1.99, 2.83, 11.19], [-3.99, 4.25, 11.15], [0.0, 5.64, 13.16], [-2.0, 1.41, 13.16], [-2.0, 2.82, 15.16], [-3.99, 4.23, 15.16], [0.0, 5.64, 17.15], [2.0, 7.06, 17.15], [-2.0, 2.82, 19.15], [-3.99, 4.23, 19.15], [0.04, 5.55, 21.24], [1.95, 7.08, 21.13], [-1.97, 2.86, 23.12], [-4.03, 4.2, 23.23], [0.38, 4.79, 25.96], [2.12, 6.71, 24.81], [-3.47, 7.56, 41.0], [2.79, 6.36, 41.0], [-2.34, 4.14, 41.01], [-4.29, 4.92, 40.53], [-0.38, 3.36, 40.53], [-6.33, 6.96, 40.23], [-1.71, 5.76, 39.8], [-2.95, 2.51, 39.8], [-6.31, 4.8, 39.94], [1.65, 3.48, 39.94], [-4.33, 9.78, 39.38], [1.02, 5.31, 38.95], [-1.7, 8.61, 38.95], [-0.68, 1.29, 38.57], [-3.99, 6.98, 38.57], [-0.34, 6.96, 38.62], [-1.11, 3.74, 37.85], [-3.56, 4.54, 37.84], [1.65, 2.76, 37.73], [-6.32, 5.51, 37.73], [1.01, 7.44, 36.9], [-1.68, 6.48, 36.9], [2.88, 5.15, 36.77], [-3.55, 8.77, 36.77], [0.44, 4.76, 36.05], [-1.11, 9.17, 36.05], [-6.32, 6.96, 36.08], [-0.34, 2.06, 35.68], [-4.33, 6.22, 35.68], [-2.33, 4.14, 35.27], [-5.69, 8.63, 34.81], [-6.96, 5.3, 34.81], [-2.33, 2.02, 34.81], [-2.33, 6.26, 34.81], [-0.33, 6.96, 34.34], [-2.96, 8.15, 33.94], [2.29, 5.77, 33.94], [-4.67, 4.13, 33.56], [0.01, 4.14, 33.56], [-4.33, 9.78, 33.54], [-5.1, 6.57, 32.85], [0.44, 1.71, 32.84], [-2.33, 5.58, 32.7], [-2.33, 2.7, 32.69], [-2.96, 10.26, 31.86], [2.29, 3.67, 31.88], [-1.12, 7.98, 31.74], [0.44, 5.94, 31.74], [-3.56, 7.58, 31.02], [2.89, 6.34, 31.01], [-2.34, 4.13, 31.05], [-4.34, 4.89, 30.62], [-0.33, 3.39, 30.61], [-6.32, 6.98, 30.24], [-1.69, 5.8, 29.8], [-2.99, 2.46, 29.8], [-6.32, 4.87, 29.73], [1.67, 3.46, 29.78], [-4.32, 9.78, 29.31], [1.0, 5.34, 28.88], [-1.7, 8.61, 28.91], [-0.67, 1.31, 28.51], [-4.01, 7.0, 28.53], [-0.35, 6.98, 28.51], [-1.11, 3.73, 27.82], [-3.6, 4.51, 27.79], [1.59, 2.76, 27.71], [-6.27, 5.55, 27.62], [0.91, 7.51, 26.89], [-1.63, 6.4, 26.94], [2.82, 5.09, 26.81], [-3.31, 8.81, 26.69]], "largest_force_eV_per_A": 0.078}, "notes_on_the_results": {"warnings": ["The joined cell has rearranged, moving an atom of Zn in ZnSe by 1.2 Å, and another search could end elsewhere."]}, "run_times": ["structure search with the learned potential PET-MAD and D3 (132 atoms): 307 s on 16 vCPUs (AMD EPYC).", "r²SCAN+rVV10 potentials and edges of a bulk crystal in our DFT code (2 atoms): 5 s on 16 vCPUs (Intel Xeon).", "HSE06 band edges of a bulk crystal in our DFT code (2 atoms): 6 s on 16 vCPUs (AMD EPYC).", "r²SCAN+rVV10 relaxation of a slab in our DFT code, 7 runs (60 to 132 atoms): 38 to 300 s each on 16 vCPUs (AMD EPYC).", "r²SCAN+rVV10 single point of a slab in our DFT code, 3 runs (132 atoms): 202 to 293 s each on 60 vCPUs (AMD EPYC, Intel Xeon).", "r²SCAN+rVV10 single point of a slab in our DFT code, 4 runs (60 to 72 atoms): 62 to 121 s each on 16 vCPUs (AMD EPYC)."]}